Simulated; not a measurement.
{"material": "Mg2Ni3P", "structure_type": "space group R-3m", "space_group": "R-3m (166)", "method": "Plane-wave PAW DFT, on a perfect, fully ordered crystal. r²SCAN, PBEsol and RPBE each relaxed it at 0 K within its space group, and searched its primitive cell for a lower electronic or magnetic state. Each keeps its own lattice. The main method is r²SCAN, whose lattice and moments any further method takes, with no such search. Spin–orbit coupling is left out unless it's named. The values are thermal means at 295 K over the interpolated bands' Fermi surface, of both spins. ρλ is the resistivity times the mean free path if every state has the same path, and at equal specularity and reflection a lower one usually means that walls and grain boundaries cost less. Its mean is that of the mean conductivity. The ballistic conductance is per area of the named plane. Sheets are counted in the double-zone scheme where the space group sticks bands together. These values have no lab check of their own.", "conventional_cell_by_method": {"r²SCAN": {"a_A": 4.9318, "c_A": 10.7685}, "PBEsol": {"a_A": 4.9225, "c_A": 10.7452}, "RPBE": {"a_A": 5.0384, "c_A": 10.9514}}, "primitive_cell_in_r²SCAN": {"vectors_A": [[2.4659, 1.4237, 3.5895], [-2.4659, 1.4237, 3.5895], [0.0, -2.8474, 3.5895]], "fractional_sites": [["Mg", 0.3742, 0.3742, 0.3742], ["Mg", 0.6258, 0.6258, 0.6258], ["Ni", 0.0, 0.0, 0.5], ["Ni", 0.5, 0.0, 0.0], ["Ni", 0.0, 0.5, 0.0], ["P", 0.0, 0.0, 0.0]]}, "by_method": {"r²SCAN": {"rho_lambda_1e-16_ohm_m2": {"along a": 16.7, "along c": 5.99, "mean": 10.4}, "ballistic_conductance_1e15_S_m2": {"(0001)": 1.01, "(10-10)": 0.542, "(11-20)": 0.531, "(10-11)": 0.588, "mean over all planes": 0.718}, "area_of_both_spins_per_A2": 29.3, "mean_speed_1e5_m_s": 5.36, "states_per_eV_and_atom": 0.516}, "PBEsol": {"rho_lambda_1e-16_ohm_m2": {"along a": 16.2, "along c": 5.94, "mean": 10.3}, "ballistic_conductance_1e15_S_m2": {"(0001)": 1.02, "(10-10)": 0.553, "(11-20)": 0.544, "(10-11)": 0.603, "mean over all planes": 0.73}, "area_of_both_spins_per_A2": 29.8, "mean_speed_1e5_m_s": 5.17, "states_per_eV_and_atom": 0.539}, "RPBE": {"rho_lambda_1e-16_ohm_m2": {"along a": 16.4, "along c": 6.25, "mean": 10.6}, "ballistic_conductance_1e15_S_m2": {"(0001)": 0.97, "(10-10)": 0.539, "(11-20)": 0.532, "(10-11)": 0.586, "mean over all planes": 0.705}, "area_of_both_spins_per_A2": 28.7, "mean_speed_1e5_m_s": 4.94, "states_per_eV_and_atom": 0.587}, "r²SCAN with spin–orbit coupling": {"rho_lambda_1e-16_ohm_m2": {"along a": 16.7, "along c": 6.0, "mean": 10.5}, "ballistic_conductance_1e15_S_m2": {"(0001)": 1.0, "(10-10)": 0.54, "(11-20)": 0.529, "(10-11)": 0.587, "mean over all planes": 0.715}, "area_of_both_spins_per_A2": 29.2, "mean_speed_1e5_m_s": 5.32, "states_per_eV_and_atom": 0.518}, "LAK": {"rho_lambda_1e-16_ohm_m2": {"along a": 17.8, "along c": 6.0, "mean": 10.7}, "ballistic_conductance_1e15_S_m2": {"(0001)": 1.0, "(10-10)": 0.521, "(11-20)": 0.505, "(10-11)": 0.564, "mean over all planes": 0.698}, "area_of_both_spins_per_A2": 28.5, "mean_speed_1e5_m_s": 5.3, "states_per_eV_and_atom": 0.517}, "TASK": {"rho_lambda_1e-16_ohm_m2": {"along a": 16.1, "along c": 6.22, "mean": 10.5}, "ballistic_conductance_1e15_S_m2": {"(0001)": 0.975, "(10-10)": 0.55, "(11-20)": 0.539, "(10-11)": 0.592, "mean over all planes": 0.713}, "area_of_both_spins_per_A2": 29.0, "mean_speed_1e5_m_s": 5.61, "states_per_eV_and_atom": 0.489}, "HSE06": {"rho_lambda_1e-16_ohm_m2": {"along a": 15.4, "along c": 6.94, "mean": 11.0}, "ballistic_conductance_1e15_S_m2": {"(0001)": 0.912, "(10-10)": 0.56, "(11-20)": 0.55, "(10-11)": 0.575, "mean over all planes": 0.685}, "area_of_both_spins_per_A2": 27.9, "mean_speed_1e5_m_s": 6.75, "states_per_eV_and_atom": 0.399}}, "mean_rho_lambda": {"range_across_methods_as_percent_of_their_mean": 6.4, "over_copper's_in_the_same_functional": {"r²SCAN": 1.59, "PBEsol": 1.58, "RPBE": 1.54, "r²SCAN with spin–orbit coupling": 1.59, "LAK": 1.63, "TASK": 1.6, "HSE06": 1.66}}, "sheets_in_r²SCAN_at_0_K_with_at_least_1_percent_of_the_area": [{"copies": 1, "form": "open", "percent_of_the_area": 91.0, "mean_speed_1e5_m_s": 5.36}, {"copies": 6, "form": "closed, around electrons", "percent_of_the_area": 8.8, "mean_speed_1e5_m_s": 4.87}], "percent_of_the_projected_states_within_0.1_eV_of_the_Fermi_level_in_r²SCAN": {"Mg s": 7, "Mg p": 6, "Ni s": 10, "Ni p": 11, "Ni d": 52, "P s": 3, "P p": 11, "P d": 1}, "run_times": ["r²SCAN relaxation of the crystal, with a search for lower electronic states, in the DFT code (6 atoms): 97 s on 32 vCPUs (Intel Xeon).", "PBEsol relaxation of the crystal, with a search for lower electronic states, in the DFT code (6 atoms): 125 s on 32 vCPUs (Intel Xeon).", "RPBE relaxation of the crystal, with a search for lower electronic states, in the DFT code (6 atoms): 70 s on 32 vCPUs (Intel Xeon).", "r²SCAN Fermi surface, in the DFT code (6 atoms): 22 s on 16 vCPUs (Intel Xeon 6975P-C).", "PBEsol Fermi surface, in the DFT code (6 atoms): 19 s on 16 vCPUs (Intel Xeon).", "RPBE Fermi surface, in the DFT code (6 atoms): 13 s on 16 vCPUs (Intel Xeon Platinum 8488C).", "r²SCAN with spin–orbit coupling Fermi surface, in the DFT code (6 atoms): 57 s on 16 vCPUs (Intel Xeon Platinum 8488C).", "LAK Fermi surface, in the DFT code (6 atoms): 18 s on 16 vCPUs (Intel Xeon 6975P-C).", "TASK Fermi surface, in the DFT code (6 atoms): 22 s on 16 vCPUs (Intel Xeon 6975P-C).", "HSE06 Fermi surface, in the DFT code (6 atoms): 53 s on 16 vCPUs (AMD EPYC 9755)."]}